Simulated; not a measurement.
{"series": "Core-level shifts of the host's atoms around a guest on a site of O next to Ta on a site of Hf in monoclinic HfO₂", "what_changes": "the guest and the charge, and with them at times the shape or the kind of site", "about": "These values are gathered from the members' own records, and the series may have further members that aren't given here. A pair of members is compared in the methods that have both. The methods disagree on it if two put it in opposite orders, each by more than any stated margin, and it's otherwise too close to tell if one is within that margin. Signs are counted likewise. A percentage is null where the mean size is within the margin. Agreement between methods doesn't show that they're right.", "quantities": [{"quantity": "the Hf 4f shift of the defect's own Hf, or else of the one whose bonds it changes most, or if our count of bonds finds none, of the one within 5.5 Å that has the largest initial-state shift, against its own site in the perfect crystal (or, if it's on none, the mean of the sites), in eV", "methods_and_checks": ["Each is a ΔSCF shift in VASP, with a whole core hole, on r²SCAN's structure in a cell of 144 sites, and is positive for a higher binding energy. A small v is a vacancy. This method missed its lab check: r²SCAN's shifts of hosts' atoms were a mean 56% off those measured for the same bonds at surfaces, at interfaces and in films, mostly too large at charged defects and too small at neutral ones, and its shifts of guests were 89% off. That of Si–H in silicon had the wrong sign, and no metal's line was checked. In our tests on a few gas molecules, this PAW file for Hf, with its frozen core, made Hf 4f shifts from the HfO₂ molecule's line about 0.3 eV (19%) larger than all-electron ΔSCF's in PySCF."], "members": [{"member": "C_O–Ta_Hf(-1)", "note": "The Hf is on or near a site of its own, 2.2 Å from the nearest part of the defect, and has 6 O at 2.06 to 2.28 Å and 1 C at 2.17 Å. The site of O that holds C is of kind 1 of 2, which has 4 Hf at 2.14 to 2.25 Å in the perfect crystal.", "r²SCAN": -0.96, "HSE06": -0.98, "PBEsol": -0.88}, {"member": "N_O–Ta_Hf(0)", "note": "The Hf is on or near a site of its own, 2.2 Å from the nearest part of the defect, and has 6 O at 2.04 to 2.27 Å and 1 N at 2.17 Å. The site of O that holds N is of kind 1 of 2, which has 4 Hf at 2.14 to 2.25 Å in the perfect crystal.", "r²SCAN": -0.32, "HSE06": -0.33, "PBEsol": -0.29}, {"member": "S_O–Ta_Hf(+1)", "note": "The Hf is on or near a site of its own, 2.6 Å from the nearest part of the defect, and has 6 O at 2.03 to 2.25 Å and 1 S at 2.55 Å. The site of O that holds S is of kind 2 of 2, which has 3 Hf at 2.04 to 2.14 Å in the perfect crystal.", "r²SCAN": 0.14, "HSE06": 0.15, "PBEsol": 0.13}], "agreement": {"margin": 0.1, "all methods": {"on_each_member's_sign": {"agree": 3, "disagree": 0}, "on_each_pair's_order": {"agree": 3, "disagree": 0}}, "HSE06 against r²SCAN": {"on_each_member's_sign": {"agree": 3, "disagree": 0}, "on_each_pair's_order": {"agree": 3, "disagree": 0}, "mean_difference": -0.00667, "mean_absolute_difference_as_percent_of_the_mean_size": 2.8, "mean_absolute_difference_in_changes_between_members_as_percent_of_their_mean_size": 2.7}, "PBEsol against r²SCAN": {"on_each_member's_sign": {"agree": 3, "disagree": 0}, "on_each_pair's_order": {"agree": 3, "disagree": 0}, "mean_difference": 0.0333, "mean_absolute_difference_as_percent_of_the_mean_size": 8.5, "mean_absolute_difference_in_changes_between_members_as_percent_of_their_mean_size": 8.2}}}]}